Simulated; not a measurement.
{"material": "F-43m ZnS(110) on C2/c Ta₂O₅(100)", "family": "junctions of semiconductors and insulators", "design": {"substrate": "Ta2O5", "film": "ZnS", "fit": 1}, "method": "One abrupt interface between two stoichiometric slabs in vacuum, at 0 K, with the film strained to the substrate. Indices are on the axes of each space group's standard setting. Each crystal was relaxed beforehand in r²SCAN+rVV10 in VASP. The learned potential PET-MAD ranked its faces and endings, and with D3 chose the arrangement, and but for magnetic metals and some other magnets set the film's thinning and inner displacements and each slab's far face, which DFT holds as they are. r²SCAN+rVV10 in our DFT code (PAW, 480 eV, dipole correction) relaxed up to 6 Å on each side of the interface, and the same atoms of each slab alone, for up to three pairs of endings. The values are those of the pair with the highest work of separation less the cost of its two cuts, which is the potential's less what the bare slabs gain in DFT. Band edges are those of the unstrained bulk crystals in HSE06, plus any spin–orbit shift from r²SCAN in VASP, lined up by the atoms' potentials in each slab's middle, and followed to the interface along any field there.", "check_against_measurements": {"summary": "The valence offsets were compared with published measurements on 103 pairs, whatever face was measured, and the conduction offsets on 40, many of them derived from measured gaps. They were 0.91 and 0.93 eV off (root mean square). Half of the valence offsets were within 0.38 eV, but 19 missed by over 1 eV, and the worst by 3.9 eV. Sorted afterwards, those with a face that is said to be made neutral by a partly filled plane, or with a warning of a field, did no better than predicting no change, and those with a gap of over 6 eV were about 1.2 eV off. The work and the dipole are unchecked. About a fifth of the library was added after this comparison: most of its magnets, ordered alloys and semimetals, every crystal of over 24 atoms, and those with Pr, Nd or a noble gas.", "properties": {"valence offset": {"bar": "missed, with a mean error in a change of 0.92 eV, against a bar of 0.35 and 1.76 for predicting no change", "least_change_taken_as_resolved": "0.95 eV"}, "conduction offset": {"bar": "missed, with a mean error in a change of 0.70 eV, against a bar of 0.35 and 1.42 for predicting no change", "least_change_taken_as_resolved": "0.95 eV"}}}, "known_limit": "Our DFT code often warns that a k-mesh, which is shifted off Γ, lacks the crystal's symmetry. For 107 bulk crystals with that warning, the HSE06 gaps were within 0.1 eV of VASP's. Its effect on the slabs is untested.", "warnings": ["This is the B form of Ta₂O₅, which is made under pressure, and not the form of usual films.", "Nothing tests how far the two crystals would react in time, or whether this interface could be grown. Other faces, endings or oxygen contents can give very different values."], "substrate": {"formula": "Ta2O5", "space_group": "C2/c", "lattice_lengths_A": [12.798, 4.838, 5.511], "face": "(100)", "cells_in_the_ending": 1, "outer_planes_before_relaxing": "O₂, Ta₂ at 0.8 Å, O₂ at 1.2 Å, O₂ at 2.5 Å", "on_the_relaxed_bare_face": "each element's outermost atom lies at a depth of 0.0 Å for O and 0.9 Å for Ta", "hse06_gap_eV": 4.69, "r2scan_rvv10_gap_without_spin_orbit_coupling_eV": 3.68, "spin_orbit_coupling_included": true, "bare_ionisation_energy_eV": 8.86, "bare_electron_affinity_eV": 4.17}, "film": {"formula": "ZnS", "space_group": "F-43m", "lattice_lengths_A": [5.37, 5.37, 5.37], "face": "(110)", "cells_in_the_ending": 1, "outer_planes_before_relaxing": "ZnS, ZnS at 1.9 Å", "on_the_relaxed_bare_face": "each element's outermost atom lies at a depth of 0.0 Å for S and 0.6 Å for Zn", "note": "The lattice lengths are the unstrained crystal's, and the bare levels the strained film's.", "hse06_gap_eV": 3.4, "r2scan_rvv10_gap_without_spin_orbit_coupling_eV": 2.7, "spin_orbit_coupling_included": true, "bare_ionisation_energy_eV": 6.81, "bare_electron_affinity_eV": 3.41}, "fit": "4 cells of ZnS(110) on 3 of Ta₂O₅(100), with [001] along [001], in 80.0 Å² and 206 atoms; the film is strained by +2.6% and −4.5% in the plane and +0.0% along its normal", "values": {"valence_offset_eV": 2.27, "conduction_offset_eV": 0.99, "work_of_separation_J_per_m2": 0.44, "shortest_distance_across_A": 2.03, "interface_dipole_eV": 0.22, "alignment": "staggered (type II), with the lower conduction edge in Ta₂O₅ and the higher valence edge in ZnS"}, "standard_errors": {}, "definitions": {"valence_offset_eV": "The film's valence edge less the substrate's.", "conduction_offset_eV": "The film's conduction edge less the substrate's.", "work_of_separation_J_per_m2": "The energy to part the interface into two relaxed slabs, with the film still strained.", "shortest_distance_across_A": "The shortest distance between an atom of the substrate and one of the film.", "interface_dipole_eV": "How far joining raises the film's levels against the substrate's, from where a common vacuum level puts them."}, "search": ["the learned potential PET-MAD, with D3's dispersion, relaxed 32 placings, and has a work of separation of 0.43 J/m² for this one", "Ta₂O₅ ends, before relaxing and in one cell of its face, in O₂, Ta₂ at 0.8 Å, O₂ at 1.2 Å, O₂ at 2.5 Å", "ZnS ends, before relaxing and in one cell of its face, in ZnS, ZnS at 1.9 Å"], "other_endings": [], "bonding": "shortest distance across 2.03 Å (Zn–O, the film's atom first); contacts within 1.17 times their covalent radii and 0.7 Å of both atoms' shortest: Zn–O 2.5 per nm² at 2.03–2.06 Å, S–Ta 2.5 per nm² at 2.75–2.79 Å", "structure": {"cell_A": [[0.0, 5.511, 0.0], [-14.513, 0.0, 0.0], [0.0, 0.0, 50.4]], "symbols": "O O Ta Ta O O O O O O Ta Ta O O O O Ta Ta O O O O O O Ta Ta O O O O Ta Ta O O O O O O Ta Ta O O O O Ta Ta O O O O O O Ta Ta O O O O Ta Ta O O O O O O Ta Ta O O O O Ta Ta O O O O O O Ta Ta O O O O Ta Ta O O O O O O Ta Ta O O O O Ta Ta O O O O O O Ta Ta O O O O Ta Ta O O O O O O Ta Ta O O Zn S Zn S Zn S Zn S Zn S Zn S Zn S Zn S Zn S Zn S Zn S Zn S Zn S Zn S Zn S Zn S Zn S Zn S Zn S Zn S Zn S Zn S Zn S Zn S Zn S Zn S Zn S Zn S Zn S Zn S Zn S Zn S Zn S Zn S Zn S Zn S Zn S Zn S Zn S Zn S", "substrate_atoms": 126, "positions_from_the_learned_potential_A": [[-9.54, 5.14, 6.7], [-4.99, 2.39, 6.7], [-8.6, 3.65, 7.5], [-5.92, 0.89, 7.5], [-7.41, 2.12, 7.51], [-7.12, 4.88, 7.51], [-5.33, 0.99, 9.3], [-9.18, 3.74, 9.3], [-6.98, 2.86, 10.64], [-7.54, 0.11, 10.64], [-6.03, 1.34, 11.03], [-8.48, 4.09, 11.03], [-5.19, 5.05, 11.85], [-9.33, 2.29, 11.85], [-6.91, 1.22, 12.95], [-7.6, 3.98, 12.95], [-6.07, 4.94, 13.77], [-8.44, 2.19, 13.77], [-5.11, 3.41, 14.15], [-9.4, 0.66, 14.15], [-7.72, 2.55, 15.5], [-6.8, 5.3, 15.5], [-9.4, 4.44, 16.84], [-5.11, 1.68, 16.84], [-8.44, 2.91, 17.23], [-6.07, 0.15, 17.23], [-7.6, 1.12, 18.05], [-6.91, 3.88, 18.05], [-9.32, 2.81, 19.17], [-5.2, 0.04, 19.15], [-8.47, 0.99, 19.92], [-6.02, 3.75, 20.01], [-7.54, 4.98, 20.37], [-6.97, 2.23, 20.36], [-5.32, 4.12, 21.74], [-9.27, 1.37, 21.62], [-6.98, 0.37, 23.29], [-7.38, 3.06, 23.19], [-5.96, 4.28, 23.55], [-8.51, 1.48, 23.33], [-5.01, 2.68, 24.41], [-9.34, 5.41, 24.09], [-4.7, 5.14, 6.7], [-0.15, 2.39, 6.7], [-3.76, 3.65, 7.5], [-1.08, 0.89, 7.5], [-2.57, 2.12, 7.51], [-2.28, 4.88, 7.51], [-0.5, 0.99, 9.3], [-4.35, 3.74, 9.3], [-2.14, 2.86, 10.64], [-2.7, 0.11, 10.64], [-1.19, 1.34, 11.03], [-3.64, 4.09, 11.03], [-0.35, 5.05, 11.85], [-4.49, 2.29, 11.85], [-2.07, 1.22, 12.95], [-2.77, 3.98, 12.95], [-1.23, 4.94, 13.77], [-3.61, 2.19, 13.77], [-0.27, 3.41, 14.15], [-4.56, 0.66, 14.15], [-2.88, 2.55, 15.5], [-1.96, 5.3, 15.5], [-4.56, 4.44, 16.84], [-0.27, 1.68, 16.84], [-3.61, 2.91, 17.23], [-1.23, 0.15, 17.23], [-2.77, 1.12, 18.05], [-2.07, 3.88, 18.05], [-4.49, 2.81, 19.15], [-0.35, 0.05, 19.16], [-3.65, 0.99, 19.93], [-1.21, 3.74, 19.93], [-2.72, 4.97, 20.35], [-2.14, 2.22, 20.37], [-0.51, 4.18, 21.66], [-4.44, 1.4, 21.62], [-2.26, 0.4, 23.27], [-2.69, 3.13, 23.35], [-1.18, 4.29, 23.4], [-3.79, 1.51, 23.37], [-0.21, 2.76, 24.12], [-4.61, 0.01, 24.21], [-14.38, 5.14, 6.7], [-9.82, 2.39, 6.7], [-13.44, 3.65, 7.5], [-10.76, 0.89, 7.5], [-12.24, 2.12, 7.51], [-11.96, 4.88, 7.51], [-10.17, 0.99, 9.3], [-14.02, 3.74, 9.3], [-11.81, 2.86, 10.64], [-12.37, 0.11, 10.64], [-10.87, 1.34, 11.03], [-13.32, 4.09, 11.03], [-10.02, 5.05, 11.85], [-14.17, 2.29, 11.85], [-11.75, 1.22, 12.95], [-12.44, 3.98, 12.95], [-10.91, 4.94, 13.77], [-13.28, 2.19, 13.77], [-9.95, 3.41, 14.15], [-14.24, 0.66, 14.15], [-12.55, 2.55, 15.5], [-11.63, 5.3, 15.5], [-14.24, 4.44, 16.84], [-9.95, 1.68, 16.84], [-13.28, 2.91, 17.23], [-10.91, 0.15, 17.23], [-12.44, 1.12, 18.05], [-11.75, 3.88, 18.05], [-14.18, 2.8, 19.15], [-10.03, 0.03, 19.17], [-13.3, 0.99, 19.93], [-10.85, 3.76, 20.04], [-12.37, 4.98, 20.37], [-11.8, 2.22, 20.31], [-10.32, 3.98, 21.86], [-13.92, 1.45, 21.69], [-11.98, 0.1, 23.5], [-12.09, 2.78, 23.92], [-10.77, 4.22, 23.72], [-13.45, 1.48, 23.5], [-9.52, 2.59, 24.52], [-14.45, 0.04, 24.21], [-14.12, 0.46, 43.1], [-1.42, 1.59, 43.7], [-12.3, 2.82, 41.76], [-14.12, 4.25, 41.64], [-14.12, 0.09, 39.74], [-12.3, 1.52, 39.79], [-1.42, 2.84, 37.87], [-14.12, 4.26, 37.87], [-14.12, 0.08, 35.97], [-1.42, 1.5, 35.97], [-12.3, 2.84, 34.08], [-14.12, 4.26, 34.08], [-14.12, 0.08, 32.18], [-12.3, 1.5, 32.18], [-12.26, 2.89, 30.36], [-14.13, 4.22, 30.38], [-14.12, 0.06, 28.49], [-12.29, 1.44, 28.58], [-12.3, 3.13, 27.16], [-14.1, 4.25, 26.69], [-3.23, 0.46, 43.1], [-5.05, 1.59, 43.7], [-1.42, 2.82, 41.76], [-3.23, 4.25, 41.64], [-3.23, 0.09, 39.74], [-1.42, 1.52, 39.79], [-5.05, 2.84, 37.87], [-3.23, 4.26, 37.87], [-3.23, 0.08, 35.97], [-5.04, 1.5, 35.97], [-1.42, 2.84, 34.08], [-3.23, 4.26, 34.08], [-3.23, 0.08, 32.18], [-1.42, 1.5, 32.18], [-1.47, 2.86, 30.33], [-3.28, 4.26, 30.28], [-3.29, 0.02, 28.29], [-1.45, 1.4, 28.55], [-1.4, 3.1, 27.12], [-3.1, 4.28, 26.41], [-6.86, 0.46, 43.1], [-8.68, 1.59, 43.7], [-5.04, 2.82, 41.76], [-6.86, 4.25, 41.64], [-6.86, 0.09, 39.74], [-5.04, 1.52, 39.79], [-8.67, 2.84, 37.87], [-6.86, 4.26, 37.87], [-6.86, 0.08, 35.97], [-8.67, 1.5, 35.97], [-5.05, 2.84, 34.08], [-6.86, 4.26, 34.08], [-6.86, 0.08, 32.18], [-5.04, 1.5, 32.18], [-5.09, 2.81, 30.19], [-6.85, 4.32, 30.18], [-6.87, 0.09, 28.13], [-5.04, 1.52, 28.24], [-4.99, 3.01, 26.43], [-6.88, 4.29, 26.22], [-10.49, 0.46, 43.1], [-12.3, 1.59, 43.7], [-8.67, 2.82, 41.76], [-10.49, 4.25, 41.64], [-10.49, 0.09, 39.74], [-8.67, 1.52, 39.79], [-12.3, 2.84, 37.87], [-10.49, 4.26, 37.87], [-10.49, 0.08, 35.97], [-12.3, 1.5, 35.97], [-8.67, 2.84, 34.08], [-10.49, 4.26, 34.08], [-10.49, 0.08, 32.18], [-8.67, 1.5, 32.18], [-8.62, 2.82, 30.2], [-10.44, 4.27, 30.27], [-10.4, 0.16, 28.38], [-8.65, 1.6, 28.21], [-8.82, 3.08, 26.35], [-10.65, 4.42, 26.49]], "relaxed_positions_A": [[-9.54, 5.14, 6.7], [-4.99, 2.39, 6.7], [-8.6, 3.65, 7.5], [-5.92, 0.89, 7.5], [-7.41, 2.12, 7.51], [-7.12, 4.88, 7.51], [-5.33, 0.99, 9.3], [-9.18, 3.74, 9.3], [-6.98, 2.86, 10.64], [-7.54, 0.11, 10.64], [-6.03, 1.34, 11.03], [-8.48, 4.09, 11.03], [-5.19, 5.05, 11.85], [-9.33, 2.29, 11.85], [-6.91, 1.22, 12.95], [-7.6, 3.98, 12.95], [-6.07, 4.94, 13.77], [-8.44, 2.19, 13.77], [-5.11, 3.41, 14.15], [-9.4, 0.66, 14.15], [-7.72, 2.55, 15.5], [-6.8, 5.3, 15.5], [-9.4, 4.44, 16.84], [-5.11, 1.68, 16.84], [-8.44, 2.91, 17.23], [-6.07, 0.15, 17.23], [-7.6, 1.12, 18.05], [-6.91, 3.88, 18.05], [-9.32, 2.82, 19.16], [-5.2, 0.05, 19.15], [-8.47, 1.01, 19.93], [-6.02, 3.78, 20.02], [-7.54, 5.0, 20.37], [-6.98, 2.24, 20.36], [-5.32, 4.11, 21.75], [-9.29, 1.37, 21.61], [-7.0, 0.35, 23.3], [-7.38, 3.04, 23.17], [-5.97, 4.28, 23.57], [-8.52, 1.49, 23.32], [-5.03, 2.67, 24.4], [-9.35, 5.42, 24.09], [-4.7, 5.14, 6.7], [-0.15, 2.39, 6.7], [-3.76, 3.65, 7.5], [-1.08, 0.89, 7.5], [-2.57, 2.12, 7.51], [-2.28, 4.88, 7.51], [-0.5, 0.99, 9.3], [-4.35, 3.74, 9.3], [-2.14, 2.86, 10.64], [-2.7, 0.11, 10.64], [-1.19, 1.34, 11.03], [-3.64, 4.09, 11.03], [-0.35, 5.05, 11.85], [-4.49, 2.29, 11.85], [-2.07, 1.22, 12.95], [-2.77, 3.98, 12.95], [-1.23, 4.94, 13.77], [-3.61, 2.19, 13.77], [-0.27, 3.41, 14.15], [-4.56, 0.66, 14.15], [-2.88, 2.55, 15.5], [-1.96, 5.3, 15.5], [-4.56, 4.44, 16.84], [-0.27, 1.68, 16.84], [-3.61, 2.91, 17.23], [-1.23, 0.15, 17.23], [-2.77, 1.12, 18.05], [-2.07, 3.88, 18.05], [-4.49, 2.82, 19.15], [-0.35, 0.06, 19.15], [-3.65, 1.01, 19.93], [-1.2, 3.76, 19.95], [-2.72, 4.99, 20.34], [-2.15, 2.24, 20.37], [-0.52, 4.17, 21.68], [-4.46, 1.39, 21.62], [-2.29, 0.38, 23.25], [-2.7, 3.11, 23.31], [-1.2, 4.29, 23.43], [-3.8, 1.51, 23.37], [-0.23, 2.76, 24.13], [-4.62, -0.01, 24.21], [-14.38, 5.14, 6.7], [-9.82, 2.39, 6.7], [-13.44, 3.65, 7.5], [-10.76, 0.89, 7.5], [-12.24, 2.12, 7.51], [-11.96, 4.88, 7.51], [-10.17, 0.99, 9.3], [-14.02, 3.74, 9.3], [-11.81, 2.86, 10.64], [-12.37, 0.11, 10.64], [-10.87, 1.34, 11.03], [-13.32, 4.09, 11.03], [-10.02, 5.05, 11.85], [-14.17, 2.29, 11.85], [-11.75, 1.22, 12.95], [-12.44, 3.98, 12.95], [-10.91, 4.94, 13.77], [-13.28, 2.19, 13.77], [-9.95, 3.41, 14.15], [-14.24, 0.66, 14.15], [-12.55, 2.55, 15.5], [-11.63, 5.3, 15.5], [-14.24, 4.44, 16.84], [-9.95, 1.68, 16.84], [-13.28, 2.91, 17.23], [-10.91, 0.15, 17.23], [-12.44, 1.12, 18.05], [-11.75, 3.88, 18.05], [-14.18, 2.81, 19.15], [-10.03, 0.03, 19.16], [-13.3, 1.01, 19.95], [-10.84, 3.77, 20.05], [-12.37, 4.99, 20.37], [-11.81, 2.24, 20.31], [-10.31, 3.98, 21.86], [-13.94, 1.45, 21.69], [-11.99, 0.1, 23.49], [-12.1, 2.79, 23.9], [-10.78, 4.24, 23.73], [-13.46, 1.49, 23.51], [-9.52, 2.59, 24.51], [-14.45, 0.04, 24.2], [-14.11, 0.45, 43.1], [-1.41, 1.59, 43.7], [-12.29, 2.82, 41.76], [-14.1, 4.25, 41.64], [-14.1, 0.08, 39.74], [-12.29, 1.51, 39.79], [-1.4, 2.83, 37.87], [-14.1, 4.25, 37.87], [-14.1, 0.07, 35.97], [-1.4, 1.5, 35.97], [-12.29, 2.83, 34.07], [-14.1, 4.25, 34.07], [-14.1, 0.07, 32.17], [-12.29, 1.5, 32.17], [-12.25, 2.88, 30.37], [-14.11, 4.21, 30.38], [-14.1, 0.05, 28.52], [-12.27, 1.44, 28.57], [-12.32, 3.1, 27.12], [-14.09, 4.29, 26.67], [-3.22, 0.45, 43.1], [-5.04, 1.59, 43.7], [-1.4, 2.82, 41.76], [-3.22, 4.25, 41.64], [-3.22, 0.08, 39.74], [-1.4, 1.51, 39.79], [-5.03, 2.83, 37.87], [-3.22, 4.25, 37.87], [-3.22, 0.07, 35.97], [-5.03, 1.5, 35.97], [-1.4, 2.83, 34.07], [-3.22, 4.25, 34.07], [-3.22, 0.07, 32.17], [-1.4, 1.5, 32.17], [-1.46, 2.85, 30.34], [-3.27, 4.26, 30.26], [-3.26, 0.01, 28.29], [-1.43, 1.4, 28.54], [-1.36, 3.08, 27.1], [-3.06, 4.29, 26.37], [-6.85, 0.45, 43.1], [-8.66, 1.59, 43.7], [-5.03, 2.82, 41.76], [-6.85, 4.25, 41.64], [-6.85, 0.08, 39.74], [-5.03, 1.51, 39.79], [-8.66, 2.83, 37.87], [-6.85, 4.25, 37.87], [-6.85, 0.07, 35.97], [-8.66, 1.5, 35.97], [-5.03, 2.83, 34.07], [-6.85, 4.25, 34.07], [-6.85, 0.07, 32.17], [-5.03, 1.5, 32.17], [-5.07, 2.79, 30.21], [-6.84, 4.31, 30.17], [-6.84, 0.08, 28.15], [-5.02, 1.51, 28.22], [-4.96, 3.02, 26.44], [-6.88, 4.29, 26.2], [-10.48, 0.45, 43.1], [-12.29, 1.59, 43.7], [-8.66, 2.82, 41.76], [-10.48, 4.25, 41.64], [-10.48, 0.08, 39.74], [-8.66, 1.51, 39.79], [-12.29, 2.83, 37.87], [-10.48, 4.25, 37.87], [-10.48, 0.07, 35.97], [-12.29, 1.5, 35.97], [-8.66, 2.83, 34.07], [-10.48, 4.25, 34.07], [-10.48, 0.07, 32.17], [-8.66, 1.5, 32.17], [-8.6, 2.81, 30.22], [-10.42, 4.27, 30.26], [-10.39, 0.15, 28.39], [-8.63, 1.58, 28.21], [-8.82, 3.06, 26.36], [-10.65, 4.41, 26.48]], "largest_force_eV_per_A": 0.017}, "run_times": ["structure search with the learned potential PET-MAD and D3 (206 atoms): 375 s on 16 vCPUs (AMD EPYC).", "r²SCAN+rVV10 potentials and edges of a bulk crystal in our DFT code, 2 runs (2 to 14 atoms): 4 to 9 s each on 16 vCPUs (AMD EPYC, Intel Xeon).", "HSE06 band edges of a bulk crystal in our DFT code, 2 runs (2 to 14 atoms): 9 to 10 s each on 16 vCPUs (AMD EPYC, Intel Xeon).", "r²SCAN+rVV10 relaxation of a slab in our DFT code, 3 runs (80 to 206 atoms): 99 to 782 s each on 16 vCPUs (Intel Xeon).", "r²SCAN+rVV10 single point of a slab in our DFT code, 3 runs (80 to 206 atoms): 50 to 162 s each on 16 vCPUs (AMD EPYC, Intel Xeon)."]}